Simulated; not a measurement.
{"property": "how strain changes a point defect's energies", "host": "crystalline InGaZnO4 with Ga and Zn ordered", "formula": "InGaZnO4", "defect": "an interstitial Zn", "symbol": "Zn_i", "method": "Plane-wave PAW DFT, in a supercell of 168 sites with one k-point away from Γ, Gaussian smearing of 0.01 eV and no symmetry, at 0 K and without vibrations, dispersion or spin–orbit coupling. Each charge starts from its own lowest site, structure and spin, which a search of many sites, rebonded shapes and random moves had found in r²SCAN and HSE06, without strain. HSE06 relaxed the atoms to 0.005 eV/Å without strain, and to 0.01 at each strain of the series. DD-r²SCAN and r²SCAN each moved the atoms again, without strain. Each method has its own lattice and elastic constants, and its cutoff's middle is 510 eV in HSE06, 570 eV in DD-r²SCAN and 570 eV in r²SCAN. DD-r²SCAN is a dielectric-dependent global hybrid on r²SCAN, whose 24.7% of exact exchange is the inverse of r²SCAN's optical permittivity. Each relaxed cell was searched for lower electronic states. A strained one starts from the unstrained structure and magnetic order, so another form may come lower under strain. Dipoles come from the stress less the perfect supercell's, averaged over the defect's own symmetry. Charged formation energies have Kumagai and Oba's correction, with r²SCAN's static permittivity and its slope in the strain. Their dipoles take the band edge's own slope, in place of the program's estimated offset.", "known_error": "Against measurements, and as a share of their mean size, HSE06 missed the volumes of 12 dopants in Si, Ge, GaAs and diamond by 20% on average, the pressure shifts of 16 levels in Si, Ge, GaAs and InP by 19%, and the traceless dipoles of 6 defects in Si and diamond by 26%, with every clear sign right. Most of those levels' shifts are largely the band's own. No other host was checked, and so no oxide or nitride.", "definitions": "Strain and stress are positive in tension. The conventional cell's a lies along x and its b in the plane of x and y, and tensors are listed as xx, yy, zz, yz, xz and xy. The elastic dipole is minus the formation energy's slope in the strain, with the atoms' chemical potentials fixed. The relaxation volume is that energy's slope in the pressure, where 1 Å³ is 6.24 meV/GPa. It's the crystal's change of volume at a fixed number of sites. An atom's listed neighbours are only its nearest, and may leave out bonds that are over about a tenth longer. A charged defect's values depend on where its electrons go, and have the Fermi level tied to the valence band's top unless they name the conduction band. Where a strain splits either edge, dipoles and slopes take its mean, while the series takes the highest valence state and the lowest conduction one. Under biaxial strain the crystal is a film on the named plane with a free face, and under uniaxial stress a bar along the named direction with free sides, both by linear elasticity. The values hold only for the printed form and its copies under the host's symmetry. Any form on an unlike site or along an unlike bond wasn't strained, though it can lie close in energy and have slopes of the other sign.", "notes": ["At the charge +2: The search met a lower arrangement of the same atoms, as another defect or with the host rebuilt, so this one is only metastable."], "host_crystal": {"space_group": "P2/m", "a_b_c_Å": {"HSE06": [5.751, 3.292, 8.862], "DD-r²SCAN": [5.718, 3.272, 8.774], "r²SCAN": [5.758, 3.296, 8.828]}, "β_in_HSE06_degrees": 103.1, "volume_per_atom_Å3": {"HSE06": 11.67, "DD-r²SCAN": 11.42, "r²SCAN": 11.65}, "bulk_modulus_GPa": {"HSE06": 171, "DD-r²SCAN": 189, "r²SCAN": 176}, "elastic_constants_in_HSE06_GPa": {"C11": 278, "C12": 146, "C13": 133, "C15": 8, "C22": 283, "C23": 132, "C25": -10, "C33": 206, "C35": 2, "C44": 73, "C46": -11, "C55": 71, "C66": 66}, "band_gap_eV": {"HSE06": 3.03, "DD-r²SCAN": 4.2, "r²SCAN": 1.79}, "gap_under_pressure_meV_per_GPa": {"HSE06": 23.1, "DD-r²SCAN": 23.0, "r²SCAN": 19.7}, "dipole_to_add_per_unit_charge_for_the_conduction_band_in_HSE06_eV": [6.1, 8.3, 1.0, 0.0, 0.0, 0.0]}, "states": [{"charge": 2, "net_spin_μB": 0, "structure_in_HSE06": {"point_group_within_0.1_Å": "m", "in_words": "One In lies between the sites, with 4 O at 2.04 to 2.10 Å and 1 Zn at 2.49 Å. One Zn lies between the sites, with 4 O at 1.92 to 1.94 Å, 1 In at 2.49 Å and 2 Zn at 2.67 Å. A site of In, which in the perfect crystal has 6 neighbours at a mean 2.19 Å, is empty, with 6 O at 2.12 to 2.44 Å from its middle.", "nearest_atoms_Å": ["In 0.07 0.01 -1.18", "Zn -0.06 -0.01 1.31", "O -0.13 -0.01 3.23", "O 0.95 -1.61 0.90", "O -1.99 0.00 1.08", "O 0.94 1.60 0.89", "O -1.03 -1.72 -1.22", "O 2.11 0.00 -1.34", "O -1.03 1.73 -1.23", "O 0.12 0.01 -3.28", "Zn 0.99 -1.76 3.04", "Zn 0.98 1.74 3.03"]}, "Bader_charges_and_volumes_in_HSE06": "In +1.84 e and 12.1 Å³; Zn +1.23 e and 9.2 Å³; the perfect host's Ga +1.99 e and 8.0 Å³; the perfect host's In +1.98 e and 11.6 Å³; the perfect host's O -1.33 e and 13.1 Å³; the perfect host's Zn +1.35 e and 9.8 Å³", "elastic_dipole_eV": {"HSE06": [14.8, 7.8, 32.6, 0.0, -0.8, 0.0], "DD-r²SCAN": [15.8, 8.3, 34.1, 0.0, -1.3, 0.0], "r²SCAN": [15.7, 9.1, 33.5, 0.0, -1.5, 0.0]}, "relaxation_volume_Å3": {"HSE06": 21.1, "DD-r²SCAN": 19.5, "r²SCAN": 20.4}, "relaxation_volume_with_the_Fermi_level_at_the_conduction_band_Å3": {"HSE06": 28.4, "DD-r²SCAN": 26.8, "r²SCAN": 26.8}, "slopes_of_the_formation_energy": {"meV_per_%_of_biaxial_strain": {"(0 0 1)": {"HSE06": 194, "DD-r²SCAN": 179, "r²SCAN": 166}}, "meV_per_%_of_strain_under_uniaxial_stress": {"[1 0 0]": {"HSE06": 20, "DD-r²SCAN": 7, "r²SCAN": 10}}}}], "agreement_of_the_methods": "Each of the defect's volumes and slopes has 3 methods. Of the 4 that aren't close to zero, they agree on every sign, and their range is a median 11% of the largest size.", "series_in_HSE06": {"hydrostatic_pressure": {"volume_change_%": [-1.5, 0.0, 1.5], "pressure_GPa": [2.68, 0.0, -2.45], "band_gap_eV": [3.092, 3.032, 2.974], "charge_+2": {"change_in_formation_energy_meV": [343, 0, -331], "the_same_at_the_conduction_band_meV": [462, 0, -448], "mean_distance_from_Zn_to_its_4_nearest_O_Å": [1.926, 1.934, 1.941]}}, "biaxial_strain_on_(0 0 1)": {"strain_%": [-2.0, -1.0, 0.0, 1.0, 2.0], "stress_GPa": [-5.47, -2.64, 0.0, 2.47, 4.77], "volume_change_per_unit_strain": 0.71, "band_gap_eV": [3.303, 3.166, 3.032, 2.904, 2.783], "rise_of_the_valence_top_beyond_its_mean_slope_meV": [0, 0, 0, -1, -5], "charge_+2": {"change_in_formation_energy_meV": [-386, -195, 0, 192, 380], "the_same_at_the_conduction_band_meV": [155, 72, 0, -65, -119], "mean_distance_from_Zn_to_its_4_nearest_O_Å": [1.921, 1.927, 1.934, 1.94, 1.945]}}, "uniaxial_stress_along_[1 0 0]": {"strain_%": [-1.0, 0.0, 1.0], "stress_GPa": [-1.73, 0.0, 1.7], "volume_change_per_unit_strain": 0.24, "band_gap_eV": [3.063, 3.032, 3.002], "charge_+2": {"change_in_formation_energy_meV": [-23, 0, 16], "the_same_at_the_conduction_band_meV": [38, 0, -45], "mean_distance_from_Zn_to_its_4_nearest_O_Å": [1.932, 1.934, 1.936]}}}, "run_times": ["HSE06 relaxation and search for lower states of the perfect supercell, in the DFT code (168 atoms): 39 s on one H100.", "HSE06 relaxation and search for lower states, in the DFT code (169 atoms): 31 s on one H200.", "HSE06 relaxations and searches for lower states under strain of the perfect supercell, in the DFT code, 3 runs (168 atoms): 62 to 110 s each on one H200.", "HSE06 relaxations and searches for lower states under strain, in the DFT code (169 atoms): 202 s on one H100.", "DD-r²SCAN relaxation and search for lower states of the perfect supercell, in the DFT code (168 atoms): 48 s on one H200.", "DD-r²SCAN relaxation and search for lower states, in the DFT code (169 atoms): 44 s on one H200.", "r²SCAN relaxation and search for lower states of the perfect supercell, in the DFT code (168 atoms): 88 s on 16 vCPUs (AMD EPYC).", "r²SCAN relaxation and search for lower states, in the DFT code (169 atoms): 108 s on 16 vCPUs (AMD EPYC)."]}